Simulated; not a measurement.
{"title": "Diffusion of Rh through θ-TaN, as an interstitial", "series": ["Guests in θ-TaN, between the sites", "Rh in conducting nitrides, between the sites"], "method": "Plane-wave PAW DFT in our DFT code, in a neutral periodic cell of the ideal crystal, of fixed size, at 0 K, with no zero-point energy or spin–orbit coupling. The learned potential PET-OMat-S 1.0 proposed starting structures, and gives none of the values. r²SCAN relaxed them with quicker settings: a 2×2×2 k-mesh, a smearing of 0.2 eV, coarser grids, larger cores for a host's late metals, and plane waves that fade out around 390 eV. r²SCAN's energies are single points at those structures, on a 6×6×6 mesh (interpolated from a coarser one) with that cutoff at 510 eV and a search for lower electronic and magnetic states, and are extrapolated from a smearing of 0.1 eV to none. PBEsol, RPBE and optB86b-vdW gave single points on the coarse mesh, with spin only where r²SCAN has moments and with those structures stretched to each one's own lattice, and take r²SCAN's correction for the mesh. Tantalum has 13 valence electrons.", "search": "The potential found 10 forms and tried 83 paths between them. r²SCAN then made 16 relaxations, screened the saddles that could matter by single points, and made 8 climbing-image elastic bands, from bent starts. No saddle's vibrations were calculated. Forms in which a whole row of Ta has shifted were set aside, with their lower paths, as only a periodic cell has them. The search lets the guest push out a host atom that stays near, but adds no other defect to the ideal crystal. This is diffusion through the perfect lattice, while in a real film grain boundaries are often much faster.", "definitions": "The migration barrier is the highest saddle of the lowest path found on which the guest can travel without end, over the defect's lowest form. The highest saddle over the guest's own element is the solution energy plus the barrier. The guest comes from face-centred cubic Rh. A relaxation volume is by how much the defect would swell the crystal at a fixed shape (which the bulk modulus also assumes), and directions are on the conventional cell's three axes.", "known_errors": "Interstitials' barriers in compounds haven't been checked against measurements. In tests, a final mesh 1.6 times as dense moved 9 barriers by 0.01 eV on average (0.4% of their size, and 0.03 eV at most), and 21 vacancies' formation energies by 0.03 eV on average (1.4% of their size, and 0.13 eV at most). Cells of twice the size moved 14 barriers by 0.09 eV on average (3.0% of their size, and 0.39 eV at most), and 12 vacancies' formation energies by 0.07 eV on average (2.3% of their size, and 0.29 eV at most). VASP in our DFT code's place moved 7 barriers by 0.01 eV on average (0.3% of their size, and 0.02 eV at most), and 4 vacancies' formation energies by 0.01 eV on average (0.3% of their size, and 0.02 eV at most). The search can miss a lower path or form. Of 53 routes that a test searched again, twice as hard and with other potentials, 4 ended with a saddle or a resting form over 0.1 eV lower, and 2 with one that much higher, by up to 23% of the barrier. ", "host": {"name": "θ-TaN", "structure": "WC type", "space_group": "P-6m2 (187)", "r²SCAN lattice constants, Å": [2.936, 2.936, 2.885], "r²SCAN bulk modulus, GPa": 357, "supercell": "128 sites, at least 11.54 Å from their images", "formation energy, eV per atom": {"r²SCAN": -1.33, "PBEsol": -1.33, "RPBE": -0.94, "optB86b-vdW": -1.33}, "r²SCAN mean Bader charges, e": {"Ta": 1.66, "N": -1.66}, "r²SCAN chemical potentials, in eV from the pure elements'": {"Ta-rich": {"Ta": 0.0, "N": -2.65}, "N-rich": {"Ta": -2.65, "N": 0.0}}}, "values": {"migration barrier, eV": {"r²SCAN": 2.45, "PBEsol": 2.42, "RPBE": 2.26, "optB86b-vdW": 2.35}, "solution energy, eV": {"r²SCAN": 11.14, "PBEsol": 10.95, "RPBE": 10.44, "optB86b-vdW": 10.84}, "highest saddle over the guest's own element, eV": {"r²SCAN": 13.59, "PBEsol": 13.37, "RPBE": 12.71, "optB86b-vdW": 13.19}, "directions": "That barrier is for travel within the (0 0 1) plane or any equivalent.", "migration barrier in all three dimensions (an upper bound), eV": {"r²SCAN": 3.82, "PBEsol": 3.88, "RPBE": 3.61, "optB86b-vdW": 3.79}, "agreement": "r²SCAN, PBEsol, RPBE and optB86b-vdW put the migration barrier from 2.26 to 2.45 eV, a spread of 8% of r²SCAN's value."}, "rates": {"about": "Each is log₁₀ of a rate in s⁻¹, as ν exp(−E/kT) with that functional's energy. ν is 6.4 THz, the frequency in a sine-shaped well of the limiting hop's r²SCAN height, length and mass. That leaves out the entropy and the number of equivalent hops, which can add two or more decades, and an error of 0.1 eV is 0.75 decades at 400 °C.", "one interstitial's passages over the highest saddle": {"100 °C": {"r²SCAN": -20.2, "PBEsol": -19.9, "RPBE": -17.8, "optB86b-vdW": -18.9}, "400 °C": {"r²SCAN": -5.5, "PBEsol": -5.3, "RPBE": -4.1, "optB86b-vdW": -4.8}, "800 °C": {"r²SCAN": 1.3, "PBEsol": 1.4, "RPBE": 2.2, "optB86b-vdW": 1.8}}}, "the lowest form, in r²SCAN": {"form": "The guest lies off the sites, 1.53 Å from the nearest.", "guest's nearest atoms' distances, Å": {"N": [1.93, 1.98, 2.09], "Ta": [2.32, 2.32, 2.44, 2.44, 2.49, 2.49]}, "guest's Bader charge, e": -0.71, "guest's Bader volume, Å³": 12.8, "guest's moment, μB": 0.0, "relaxation volume, Å³": 22.8, "atoms around the guest (x y z from it, Å)": "N 0.57 -1.84 0.00; N -1.49 1.31 0.00; N 1.73 1.17 0.00; Ta -1.54 -0.70 -1.58; Ta -1.54 -0.70 1.58; Ta 1.75 -0.80 1.51; Ta 1.75 -0.80 -1.51; Ta 0.14 1.99 1.48; Ta 0.14 1.99 -1.48; N -2.84 -1.51 0.00; N 0.13 -1.56 2.91; N 0.13 -1.56 -2.91; N -1.36 1.03 2.91; N -1.36 1.03 -2.91; N 1.61 1.02 2.88; N 1.61 1.02 -2.88"}, "the highest saddle, in r²SCAN": {"on a hop in which": "an atom of N moves 1.68 Å and the guest moves 1.55 Å", "guest's nearest atoms' distances, Å": {"N": [1.98, 2.14, 2.46], "Ta": [2.2, 2.32, 2.39, 2.47]}, "guest's Bader charge, e": -0.67, "guest's Bader volume, Å³": 13.8, "guest's moment, μB": 0.0, "relaxation volume, Å³": 23.8, "atoms around the guest (x y z from it, Å)": "N 1.91 -0.31 0.44; N -2.10 0.32 -0.21; Ta -0.66 1.46 1.52; Ta -0.63 1.31 -1.81; Ta 0.89 -1.74 1.38; N -0.56 -2.38 -0.18; Ta 0.98 -1.51 -1.69; Ta -2.05 -1.37 1.26; Ta -2.03 -1.38 -1.63; N -0.60 2.94 -0.15; Ta 2.35 1.32 1.34; N 0.88 0.45 2.86; Ta 2.36 1.14 -1.59; N 0.91 0.33 -3.10; N 2.40 -2.45 -0.27; N -2.06 0.36 2.75"}, "path": {"about": "Energies here are r²SCAN's with the quicker settings, over form A, which is the lowest with the final ones. These hops can be repeated without end, and each round advances the guest by 2.94 Å along [1 1 0] on average.", "forms": {"A": {"energy, eV": 0.0, "form": "The guest lies off the sites, 1.53 Å from the nearest."}, "B": {"energy, eV": 0.65, "form": "The guest is on a site of N, 0.07 Å from its centre. An atom of N (2.0 Å from the guest) lies off the sites, 1.88 Å from an atom of Ta."}}, "hops": [{"from": "A", "to": "B", "in which": "an atom of N moves 1.68 Å and the guest moves 1.55 Å", "top, eV": 2.45}, {"from": "B", "to": "A", "in which": "an atom of N moves 1.68 Å and the guest moves 1.55 Å", "top, eV": 2.45}, {"from": "A", "to": "A", "in which": "an atom of N moves 0.53 Å, an atom of N moves 0.52 Å and the guest moves 0.43 Å", "top, eV": 0.1}]}, "run_times": ["r²SCAN relaxation of the perfect supercell, in our DFT code (128 atoms): 56 s on 16 vCPUs (AMD EPYC).", "r²SCAN single points at the full cutoff, on the fine mesh with a search for lower electronic states, and on the coarse mesh, in our DFT code (128 atoms): 532 s on 16 vCPUs (AMD EPYC).", "single points in PBEsol, RPBE, optB86b-vdW, in our DFT code (128 atoms): 117 s on 8 vCPUs (AMD EPYC).", "relaxations of a reference crystal or molecule in each functional, in our DFT code, 8 runs (1 to 2 atoms): 5 to 23 s each on 8 vCPUs (AMD EPYC).", "a search for forms and paths with the learned potential PET-OMat-S 1.0, which only proposes structures (129 atoms): 1,672 s on 8 vCPUs (AMD EPYC).", "a stretch of the search for the lowest path, which is many r²SCAN relaxations and elastic bands, in our DFT code (129 atoms): 214 s on one H100.", "r²SCAN single points at the full cutoff, on the fine mesh with a search for lower electronic states, and on the coarse mesh, in our DFT code, 3 runs (129 atoms): 31 to 41 s each on one H100.", "single points in PBEsol, RPBE, optB86b-vdW, in our DFT code (129 atoms): 26 s on one H100."]}